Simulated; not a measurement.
{"property": "nucleation of a metal on a surface: a small cluster", "metal": "Sb", "atoms": 3, "substrate": "bare C54-TiSi₂(001)", "series": ["Sb clusters on bare C54-TiSi₂(001), by the number of atoms", "Clusters of 3 atoms on bare C54-TiSi₂(001), by the metal", "Clusters of 3 Sb atoms, by the substrate"], "slab": "The slab was cut from the bulk crystal, with 4 atomic layers. The lowest 2 are held at the bulk's places. Its cell has 96 atoms. This four-layer slab takes a slight (2×1) distortion, which is calculated and not a measured one. This clean face is only metastable. ", "method": "Plane-wave PAW DFT, with a dipole correction, a 3×3 k-mesh and 0.15 eV of Gaussian smearing, from which the energies are extrapolated to none. r²SCAN+rVV10 (cutoff 450 eV) chose the structures. RPBE (420 eV) and PBEsol (420 eV) relaxed those again wherever they give a value, with no wider search. All are on r²SCAN+rVV10's lattice. In the DFT code each final energy had a search for lower electronic states with collinear spins, which doesn't try every magnetic order. There is no spin–orbit, zero-point or thermal term, and no vibrations were calculated. The free atom is in each method's lowest state, which needn't be the real atom's.", "search": "The learned potentials PET-MAD-S v1.6.0 and PET-OMat-S v1.0.0 (with D3) and a third one relaxed 530 random, grown and altered starts, and any that split or came within 4.3 Å of its periodic image was dropped. r²SCAN+rVV10 at 450 eV on a 2×2 k-mesh shifted off Γ began to relax 8 of their low structures, and went on with 2, of which 2 had the full settings. A potential also chose some of the relaxations' steps, but every structure here ends on DFT's own forces (at most 0.06 eV/Å, or 0.08 in the other relaxed methods).", "definitions": "On the learned potentials most of this metal's clusters break bonds of this surface, so flat and heaped ones aren't compared. The energies are of the lowest structure that was met by relaxing clusters onto the surface, and include any reaction, so the binding against free atoms is only a lower bound. A positive binding is a gain.", "known_errors": "This method missed our own marks against measurements. In r²SCAN+rVV10, dimers' binding on metals had a median error of 47% (0.09 eV; always guessing the measured median gives 34%), too strong in 6 of 14, with the right sign in 10 of 11 changes over 0.1 eV. Lone atoms' binding, nearly all on metals, had a median error of 26% (0.53 eV; always guessing the measured median gives 15%), too strong in 21 of 26, with the right sign in 48 of 62 changes over 0.1 eV. Whether the flat cluster of six is the lower gave the observed wetting in 50 of 59 pairs, and wrongly said 'wets' in 9 and 'does not wet' in 0, while guessing that metals alone are wetted gets 50. No nitride, silica or passivated face was among these. A search of twice the effort from another seed, on 5 random pairs of this sort, ended over 0.1 eV lower for 3 of 10 structures and as much higher for 1 (by at most 0.6 eV, or 4% of that one's binding against free atoms).", "doubts": ["Some of these results are doubtful; see the notes after them."], "energies_eV": {"binding per atom, against lone adatoms": {"r²SCAN+rVV10": -0.41, "RPBE": -0.32, "PBEsol": -0.3}, "binding per atom, against free atoms": {"r²SCAN+rVV10": 3.77, "RPBE": 3.09, "PBEsol": 4.06}}, "agreement_on_the_sign": {"binding per atom, against lone adatoms": "all 3 methods agree"}, "structures_in_r²SCAN+rVV10": {"surface_cell_ang": [[12.55, 0.0], [-1.76, 12.49]], "lowest": {"shape": "a line", "distances_between_neighbours_ang": [3.08, 3.43], "each_atom's_nearest_in_the_slab_ang": ["Si 2.59, Si 2.62", "Si 2.62, Si 2.84, Ti 2.86", "Si 2.55, Si 2.55"], "heights_over_the_clean_slab's_highest_atom_but_H_ang": [1.96, 2.23, 1.88], "slab_bonds_parted": {"Si–Si": 1}, "largest_move_of_a_slab_atom_but_H_ang": 0.39, "bader_charge_e": -1.06, "atoms'_Hirshfeld_moments_muB": [0.0, 0.0, 0.0], "moment_of_the_cell_muB": 0.0, "work_function_eV": 4.09, "binding_within_the_cluster_lifted_off_and_frozen_eV": 2.22, "binding_of_that_frozen_cluster_to_the_slab_eV": 9.09, "distance_to_its_periodic_image_ang": 7.2, "atoms_from_its_middle_ang": ["Sb 2.81 -1.42 -0.06", "Sb 0.23 0.24 0.21", "Sb -3.04 1.18 -0.14"], "nearest_slab_atoms_ang": ["Si -4.17 -0.02 -2.09", "Si -1.81 2.31 -2.07", "Si 4.40 -1.65 -2.09", "Si 1.14 -1.18 -2.08", "Si 0.62 1.66 -1.97", "Ti -1.35 -0.54 -2.04", "Ti 2.30 -3.58 -2.09", "Ti -4.86 2.66 -2.08", "Ti 3.29 0.95 -2.07"]}}, "lone_adatom": {"binding_against_the_free_atom_eV": {"r²SCAN+rVV10": 4.18, "RPBE": 3.41, "PBEsol": 4.36}, "in_r²SCAN+rVV10": {"each_atom's_nearest_in_the_slab_ang": ["Si 2.55, Si 2.55"], "heights_over_the_clean_slab's_highest_atom_but_H_ang": [1.92], "largest_move_of_a_slab_atom_but_H_ang": 0.31, "bader_charge_e": -0.47, "atoms'_Hirshfeld_moments_muB": [0.0], "moment_of_the_cell_muB": 0.0, "work_function_eV": 3.97}}, "free_atom's_unpaired_electrons": {"r²SCAN+rVV10": 3.0, "RPBE": 3.0, "PBEsol": 3.0}, "clean_slab_in_r²SCAN+rVV10": {"work_function_eV": 3.84}, "other_runs": "Those of the lone adatom, the clean slab and the other references are in this pair's record of two atoms, and each smaller cluster's in its own.", "notes_on_the_results": {"doubts": ["On the learned potentials, bonds of the slab parted under 97% of the clusters of four that were let down on it. Such structures are many, so a lower one may well have been missed, for the lone adatom too."]}, "run_times": ["relaxations with a learned potential, and not DFT, 2 runs (99 atoms): 7 to 12 s each on one shared H100.", "search for a cluster's structures on the learned potential PET-MAD-S v1.6.0 (99 atoms): 636 s on 8 vCPUs (Intel Xeon).", "search for a cluster's structures on the learned potential PET-OMat-S v1.0.0 (99 atoms): 318 s on 8 vCPUs (Intel Xeon).", "r²SCAN+rVV10 points of a first look at a cluster, in the DFT code, 6 runs (99 atoms): 10 to 19 s each on one H100.", "r²SCAN+rVV10 points of a first look at a cluster (first steps chosen on PET-MAD-S v1.6.0, corrected to them), in the DFT code (99 atoms): 29 s on one H100.", "r²SCAN+rVV10 points of a first look at a cluster (first steps chosen on PET-OMat-S v1.0.0, corrected to them), in the DFT code (99 atoms): 17 s on one H100.", "r²SCAN+rVV10 points that relax a cluster (first steps chosen on PET-MAD-S v1.6.0, corrected to them), in the DFT code (99 atoms): 16 s on one H100.", "r²SCAN+rVV10 points that relax a cluster, with the search for lower states (first steps chosen on PET-OMat-S v1.0.0, corrected to them), in the DFT code (99 atoms): 48 s on one H100.", "r²SCAN+rVV10 points that relax a cluster, with the search for lower states (first steps chosen on PET-MAD-S v1.6.0, corrected to them), in the DFT code (99 atoms): 54 s on one H100.", "RPBE points that relax a cluster, with the search for lower states (first steps chosen on PET-MAD-S v1.6.0, corrected to them), in the DFT code (99 atoms): 47 s on one H100.", "PBEsol points that relax a cluster, with the search for lower states (first steps chosen on PET-MAD-S v1.6.0, corrected to them), in the DFT code (99 atoms): 38 s on one H100.", "r²SCAN+rVV10 single points of a cluster lifted off its slab, with the search for lower states, in the DFT code (3 atoms): 11 s on one H100."]}